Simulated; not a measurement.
{"series": "Zn clusters on bare InP(110)", "what_changes": "the number of atoms", "about": "These values are gathered from the members' own records, and the series may have further members that aren't given here. A pair of members is compared in the methods that have both. The methods disagree on it if two put it in opposite orders, each by more than any stated margin, and it's otherwise too close to tell if one is within that margin. Signs are counted likewise. A percentage is null where the mean size is within the margin. Agreement between methods doesn't show that they're right.", "quantities": [{"quantity": "heaped less flat, for the whole cluster (positive if flat is lower), in eV", "methods_and_checks": ["Slab DFT in our DFT code, on the lowest flat and heaped clusters that a search with learned potentials and DFT found. Each semilocal method relaxed those, and any hybrid's or VASP's values are single points. A positive binding is a gain. One that breaks or much stretches a bond of the slab counts as reacted, and is used only where no other was found, or where most clusters react. A cluster is heaped if an atom sits on top of others, or stands over 1.2 Å above one and clearly further from the slab, so an upright one counts. Any other is called flat, and can be tilted, puckered or even three-dimensional. Either may be a saddle. This method missed our own marks against measurements. In r²SCAN+rVV10, dimers' binding on metals had a median error of 47% (0.09 eV; always guessing the measured median gives 34%), too strong in 6 of 14, with the right sign in 10 of 11 changes over 0.1 eV. Lone atoms' binding, nearly all on metals, had a median error of 26% (0.53 eV; always guessing the measured median gives 15%), too strong in 21 of 26, with the right sign in 48 of 62 changes over 0.1 eV. Whether the flat cluster of six is the lower gave the observed wetting in 50 of 59 pairs, and wrongly said 'wets' in 9 and 'does not wet' in 0, while guessing that metals alone are wetted gets 50. No nitride, silica or passivated face was among these. The search can miss a form's lowest cluster, and the slab, its mesh or a sheet's cell can be too small. A search of twice the effort from another seed, on 25 random pairs whose surface mostly stays intact, ended over 0.1 eV lower for 8 of 129 structures and as much higher for 1 (by at most 1.2 eV, or 11% of that one's binding against free atoms). It found 6 forms that the first hadn't, and missed 3. With a denser mesh (and a metal one layer thicker) or a wider sheet, the binding per atom of 12 clusters of four against free atoms moved by at most 0.09 eV (2%). Heaped less flat moved by at most 0.11 eV (10% of its mean size), but for one case whose new search missed the lowest heap, by 2.0 eV."], "members": [{"member": "2 atoms", "note": "Its own record lists doubts.", "r²SCAN+rVV10": 0.55, "PBEsol": 0.54, "HSE06+D3(BJ)": 0.46}, {"member": "3 atoms", "note": "Its own record lists doubts.", "r²SCAN+rVV10": 0.7, "PBEsol": 0.76, "rev-vdW-DF2": 0.5}, {"member": "4 atoms", "note": "Its flat form's atoms differ in height by 1.2 Å, so that form isn't a level layer. Its own record lists doubts.", "r²SCAN+rVV10": 0.65, "PBEsol": 0.6, "rev-vdW-DF2": 0.53, "HSE06+D3(BJ)": 0.68}, {"member": "5 atoms", "note": "Its flat form's atoms differ in height by 2.0 Å, so that form isn't a level layer. Its own record lists doubts.", "r²SCAN+rVV10": 0.41, "PBEsol": 0.4, "rev-vdW-DF2": 0.2}, {"member": "6 atoms", "note": "Its flat form's atoms differ in height by 2.1 Å, so that form isn't a level layer. Its own record lists doubts.", "r²SCAN+rVV10": 0.04, "PBEsol": -0.02, "rev-vdW-DF2": 0.05, "HSE06+D3(BJ)": 0.03}], "agreement": {"margin": 0.05, "all methods": {"on_each_member's_sign": {"agree": 4, "disagree": 0, "too_close_to_tell": 1}, "on_each_pair's_order": {"agree": 9, "disagree": 0, "too_close_to_tell": 1}}, "PBEsol against r²SCAN+rVV10": {"on_each_member's_sign": {"agree": 4, "disagree": 0, "too_close_to_tell": 1}, "on_each_pair's_order": {"agree": 9, "disagree": 0, "too_close_to_tell": 1}, "mean_difference": -0.014, "mean_absolute_difference_as_percent_of_the_mean_size": 8.1, "mean_absolute_difference_in_changes_between_members_as_percent_of_their_mean_size": 17.9}, "rev-vdW-DF2 against r²SCAN+rVV10": {"on_each_member's_sign": {"agree": 3, "disagree": 0, "too_close_to_tell": 1}, "on_each_pair's_order": {"agree": 5, "disagree": 0, "too_close_to_tell": 1}, "mean_difference": -0.13, "mean_absolute_difference_as_percent_of_the_mean_size": 30.0, "mean_absolute_difference_in_changes_between_members_as_percent_of_their_mean_size": 33.3}, "HSE06+D3(BJ) against r²SCAN+rVV10": {"on_each_member's_sign": {"agree": 2, "disagree": 0, "too_close_to_tell": 1}, "on_each_pair's_order": {"agree": 3, "disagree": 0}, "mean_difference": -0.0233, "mean_absolute_difference_as_percent_of_the_mean_size": 10.5, "mean_absolute_difference_in_changes_between_members_as_percent_of_their_mean_size": 19.7}}}, {"quantity": "binding of the last atom, against a lone adatom, in eV", "methods_and_checks": ["Slab DFT in our DFT code, on the lowest flat and heaped clusters that a search with learned potentials and DFT found. Each semilocal method relaxed those, and any hybrid's or VASP's values are single points. A positive binding is a gain. One that breaks or much stretches a bond of the slab counts as reacted, and is used only where no other was found, or where most clusters react. A cluster is heaped if an atom sits on top of others, or stands over 1.2 Å above one and clearly further from the slab, so an upright one counts. Any other is called flat, and can be tilted, puckered or even three-dimensional. Either may be a saddle. This method missed our own marks against measurements. In r²SCAN+rVV10, dimers' binding on metals had a median error of 47% (0.09 eV; always guessing the measured median gives 34%), too strong in 6 of 14, with the right sign in 10 of 11 changes over 0.1 eV. Lone atoms' binding, nearly all on metals, had a median error of 26% (0.53 eV; always guessing the measured median gives 15%), too strong in 21 of 26, with the right sign in 48 of 62 changes over 0.1 eV. Whether the flat cluster of six is the lower gave the observed wetting in 50 of 59 pairs, and wrongly said 'wets' in 9 and 'does not wet' in 0, while guessing that metals alone are wetted gets 50. No nitride, silica or passivated face was among these. The search can miss a form's lowest cluster, and the slab, its mesh or a sheet's cell can be too small. A search of twice the effort from another seed, on 25 random pairs whose surface mostly stays intact, ended over 0.1 eV lower for 8 of 129 structures and as much higher for 1 (by at most 1.2 eV, or 11% of that one's binding against free atoms). It found 6 forms that the first hadn't, and missed 3. With a denser mesh (and a metal one layer thicker) or a wider sheet, the binding per atom of 12 clusters of four against free atoms moved by at most 0.09 eV (2%). Heaped less flat moved by at most 0.11 eV (10% of its mean size), but for one case whose new search missed the lowest heap, by 2.0 eV."], "members": [{"member": "2 atoms", "note": "Its own record lists doubts.", "r²SCAN+rVV10": -0.14, "PBEsol": -0.09, "HSE06+D3(BJ)": -0.15}, {"member": "3 atoms", "note": "Its own record lists doubts.", "r²SCAN+rVV10": 0.35, "PBEsol": 0.42}, {"member": "4 atoms", "note": "Its flat form's atoms differ in height by 1.2 Å, so that form isn't a level layer. Its own record lists doubts.", "r²SCAN+rVV10": -0.2, "PBEsol": -0.26, "rev-vdW-DF2": -0.18}, {"member": "5 atoms", "note": "Its flat form's atoms differ in height by 2.0 Å, so that form isn't a level layer. Its own record lists doubts.", "r²SCAN+rVV10": 0.24, "PBEsol": 0.23, "rev-vdW-DF2": -0.05}, {"member": "6 atoms", "note": "Its flat form's atoms differ in height by 2.1 Å, so that form isn't a level layer. Its own record lists doubts.", "r²SCAN+rVV10": 0.23, "PBEsol": 0.24, "rev-vdW-DF2": 0.13}], "agreement": {"margin": 0.05, "all methods": {"on_each_member's_sign": {"agree": 4, "disagree": 0, "too_close_to_tell": 1}, "on_each_pair's_order": {"agree": 9, "disagree": 0, "too_close_to_tell": 1}}, "PBEsol against r²SCAN+rVV10": {"on_each_member's_sign": {"agree": 5, "disagree": 0}, "on_each_pair's_order": {"agree": 9, "disagree": 0, "too_close_to_tell": 1}, "mean_difference": 0.012, "mean_absolute_difference_as_percent_of_the_mean_size": 17.2, "mean_absolute_difference_in_changes_between_members_as_percent_of_their_mean_size": 21.6}, "rev-vdW-DF2 against r²SCAN+rVV10": {"on_each_member's_sign": {"agree": 2, "disagree": 0, "too_close_to_tell": 1}, "on_each_pair's_order": {"agree": 2, "disagree": 0, "too_close_to_tell": 1}, "mean_difference": -0.123, "mean_absolute_difference_as_percent_of_the_mean_size": 61.2, "mean_absolute_difference_in_changes_between_members_as_percent_of_their_mean_size": 70.5}}}, {"quantity": "energy per atom over the bulk metal, in eV", "methods_and_checks": ["Slab DFT in our DFT code, on the lowest flat and heaped clusters that a search with learned potentials and DFT found. Each semilocal method relaxed those, and any hybrid's or VASP's values are single points. A positive binding is a gain. One that breaks or much stretches a bond of the slab counts as reacted, and is used only where no other was found, or where most clusters react. A cluster is heaped if an atom sits on top of others, or stands over 1.2 Å above one and clearly further from the slab, so an upright one counts. Any other is called flat, and can be tilted, puckered or even three-dimensional. Either may be a saddle. This method missed our own marks against measurements. In r²SCAN+rVV10, dimers' binding on metals had a median error of 47% (0.09 eV; always guessing the measured median gives 34%), too strong in 6 of 14, with the right sign in 10 of 11 changes over 0.1 eV. Lone atoms' binding, nearly all on metals, had a median error of 26% (0.53 eV; always guessing the measured median gives 15%), too strong in 21 of 26, with the right sign in 48 of 62 changes over 0.1 eV. Whether the flat cluster of six is the lower gave the observed wetting in 50 of 59 pairs, and wrongly said 'wets' in 9 and 'does not wet' in 0, while guessing that metals alone are wetted gets 50. No nitride, silica or passivated face was among these. The search can miss a form's lowest cluster, and the slab, its mesh or a sheet's cell can be too small. A search of twice the effort from another seed, on 25 random pairs whose surface mostly stays intact, ended over 0.1 eV lower for 8 of 129 structures and as much higher for 1 (by at most 1.2 eV, or 11% of that one's binding against free atoms). It found 6 forms that the first hadn't, and missed 3. With a denser mesh (and a metal one layer thicker) or a wider sheet, the binding per atom of 12 clusters of four against free atoms moved by at most 0.09 eV (2%). Heaped less flat moved by at most 0.11 eV (10% of its mean size), but for one case whose new search missed the lowest heap, by 2.0 eV."], "members": [{"member": "2 atoms", "note": "Its own record lists doubts.", "r²SCAN+rVV10": 0.65, "PBEsol": 0.62}, {"member": "3 atoms", "note": "Its own record lists doubts.", "r²SCAN+rVV10": 0.51, "PBEsol": 0.46, "rev-vdW-DF2": 0.32}, {"member": "4 atoms", "note": "Its flat form's atoms differ in height by 1.2 Å, so that form isn't a level layer. Its own record lists doubts.", "r²SCAN+rVV10": 0.58, "PBEsol": 0.56, "rev-vdW-DF2": 0.37}, {"member": "5 atoms", "note": "Its flat form's atoms differ in height by 2.0 Å, so that form isn't a level layer. Its own record lists doubts.", "r²SCAN+rVV10": 0.53, "PBEsol": 0.52, "rev-vdW-DF2": 0.38}, {"member": "6 atoms", "note": "Its flat form's atoms differ in height by 2.1 Å, so that form isn't a level layer. Its own record lists doubts.", "r²SCAN+rVV10": 0.5, "PBEsol": 0.48, "rev-vdW-DF2": 0.35}], "agreement": {"margin": 0.04, "all methods": {"on_each_member's_sign": {"agree": 5, "disagree": 0}, "on_each_pair's_order": {"agree": 5, "disagree": 0, "too_close_to_tell": 5}}, "PBEsol against r²SCAN+rVV10": {"on_each_member's_sign": {"agree": 5, "disagree": 0}, "on_each_pair's_order": {"agree": 6, "disagree": 0, "too_close_to_tell": 4}, "mean_difference": -0.026, "mean_absolute_difference_as_percent_of_the_mean_size": 4.7, "mean_absolute_difference_in_changes_between_members_as_percent_of_their_mean_size": 24.3}, "rev-vdW-DF2 against r²SCAN+rVV10": {"on_each_member's_sign": {"agree": 4, "disagree": 0}, "on_each_pair's_order": {"agree": 1, "disagree": 0, "too_close_to_tell": 5}, "mean_difference": -0.175, "mean_absolute_difference_as_percent_of_the_mean_size": 33.0, "mean_absolute_difference_in_changes_between_members_as_percent_of_their_mean_size": 84.6}}}]}